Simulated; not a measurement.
{"material": "Fd-3m LaRu₂(111) on P4₂/mnm TiO₂(101)", "family": "metals on semiconductors and insulators", "design": {"substrate": "TiO2", "film": "LaRu2", "fit": 1}, "method": "One abrupt interface between two stoichiometric slabs in vacuum, at 0 K, with the film strained to the substrate. Indices are on the axes of each space group's standard setting. Each crystal was relaxed beforehand in r²SCAN+rVV10 in VASP. The learned potential PET-MAD ranked its faces and endings, and with D3 chose the arrangement, and but for magnetic metals and some other magnets set the film's thinning and inner displacements and each slab's far face, which DFT holds as they are. r²SCAN+rVV10 in our DFT code (PAW, 480 eV, dipole correction) relaxed up to 6 Å on each side of the interface, and the same atoms of each slab alone, for up to three pairs of endings. The values are those of the pair with the highest work of separation less the cost of its two cuts, which is the potential's less what the bare slabs gain in DFT. Band edges are those of the unstrained bulk crystals in HSE06, plus any spin–orbit shift from r²SCAN in VASP, lined up by the atoms' potentials in each slab's middle, and followed to the interface along any field there.", "check_against_measurements": {"summary": "The barriers were compared with published measurements on 249 pairs, whatever face was measured and with a pair's two barriers related by its measured gap, and were 0.45 eV off for electrons and 0.53 for holes (root mean square), with the largest misses on wide gaps. Their differences between two substrates under one metal beat predicting none, though for electrons only narrowly without the gaps of over 5 eV, but those between two metals on one substrate didn't: they were 0.44 eV off against 0.38, though 70% of those measured at 0.2 eV or more had the right sign. The works were compared with those of 62 pairs, mostly from liquid drops on ceramics or glass and then raised by 28% (the median by which the solid metals' calculated surface energies exceed their liquids' measured surface tensions), and were 0.76 J/m² too high on average, most of all on nitrides, SiC and diamond, and their differences were worse than predicting none (1.04 against 0.54 J/m²). The dipole is unchecked. Where two metals' barriers were calculated to differ by 0.65 eV or more, the measured difference was typically a third of that, so a ranking of metals is the calculation's, and may not hold in real contacts. The 25 electron barriers that were calculated at 0.6 eV or less, with 1.5 eV or more for holes, were 0.5 eV too low on average. About a fifth of the library was added after this comparison: most of its magnets, ordered alloys and semimetals, every crystal of over 24 atoms, and those with Pr, Nd or a noble gas. Eleven electron barriers with those metals, seven of them Cr's, were then 0.77 eV off, or 0.43 without Cr on BN, which was 2.2 eV too low. Three more were stopped unfinished.", "properties": {"electron barrier": {"bar": "missed, with an error in a change of substrate of 0.63 eV, against a bar of 0.40 and 1.31 for predicting no change", "least_change_taken_as_resolved": "0.65 eV"}, "hole barrier": {"bar": "missed, with an error in a change of substrate of 0.80 eV, against a bar of 0.40 and 1.71 for predicting no change", "least_change_taken_as_resolved": "0.8 eV"}}, "failed": {"a barrier's change between two metals on one substrate": "an error of 0.44 eV, against a bar of 0.40 and 0.38 for predicting no change", "work of separation": "an error in a change of 1.04 J/m², against a bar of 0.45 and 0.54 for predicting no change"}}, "known_limit": "Against measurements of liquid metals on crystals with a gap, this method's works of separation did worse than predicting no change. They are those of ideal, clean faces, and can be many times the measured ones, above all on diamond, SiC and nitrides.", "warnings": ["Nothing tests how far the two crystals would react in time, or whether this interface could be grown. Other faces, endings or oxygen contents can give very different values."], "caution": "Some of these results are doubtful; see the notes after them.", "substrate": {"formula": "TiO2", "space_group": "P4_2/mnm", "lattice_lengths_A": [4.587, 4.587, 2.957], "face": "(101)", "cells_in_the_ending": 1, "outer_planes_before_relaxing": "O₂, Ti₂ at 0.8 Å, O₂ at 1.5 Å, O₂ at 2.5 Å", "on_the_relaxed_bare_face": "each element's outermost atom lies at a depth of 0.0 Å for O and 0.8 Å for Ti", "hse06_gap_eV": 3.37, "r2scan_rvv10_gap_without_spin_orbit_coupling_eV": 2.21, "spin_orbit_coupling_included": false, "bare_ionisation_energy_eV": 7.54, "bare_electron_affinity_eV": 4.16}, "film": {"formula": "LaRu2", "space_group": "Fd-3m", "lattice_lengths_A": [7.657, 7.657, 7.657], "face": "(111)", "cells_in_the_ending": 1, "outer_planes_before_relaxing": "Ru, La at 0.6 Å, Ru₃ at 2.2 Å", "on_the_relaxed_bare_face": "each element's outermost atom lies at a depth of 0.0 Å for La and 0.0 Å for Ru", "note": "The lattice lengths are the unstrained crystal's, and the bare levels the strained film's.", "bare_work_function_eV": 2.81}, "fit": "2 cells of LaRu₂(111) on 2 of TiO₂(101), with [10-1] along [10-1], in 50.1 Å² and 132 atoms; the film is strained by +0.8% and −2.2% in the plane and +1.7% along its normal", "values": {"electron_barrier_eV": 0.42, "hole_barrier_eV": 2.95, "work_of_separation_J_per_m2": 1.89, "shortest_distance_across_A": 2.1, "interface_dipole_eV": -1.78}, "standard_errors": {"electron_barrier_eV": 0.2, "hole_barrier_eV": 0.2, "interface_dipole_eV": 0.2}, "definitions": {"electron_barrier_eV": "The substrate's conduction edge less the Fermi level.", "hole_barrier_eV": "The Fermi level less the substrate's valence edge.", "work_of_separation_J_per_m2": "The energy to part the interface into two relaxed slabs, with the film still strained.", "shortest_distance_across_A": "The shortest distance between an atom of the substrate and one of the film.", "interface_dipole_eV": "How far joining raises the film's levels against the substrate's, from where a common vacuum level puts them.", "standard_errors": "Rough allowances for tied endings, a field in a slab, charge in r²SCAN's bands or a semimetal's gap on the k-mesh. They aren't statistical, and leave out the method's own error."}, "search": ["the learned potential PET-MAD, with D3's dispersion, relaxed 32 placings of 2 pairs of endings, and has a work of separation of 2.21 J/m² for this one", "TiO₂ ends, before relaxing and in one cell of its face, in O₂, Ti₂ at 0.8 Å, O₂ at 1.5 Å, O₂ at 2.5 Å", "LaRu₂ ends, before relaxing and in one cell of its face, in Ru, La at 0.6 Å, Ru₃ at 2.2 Å"], "other_endings": ["in the same DFT with LaRu₂ ending in La, Ru₃ at 1.7 Å, which ranks 0.55 J/m² behind: electron barrier 0.44 eV, hole barrier 2.93 eV, dipole −2.52 eV and work of separation 1.43 J/m², with a bare work function of 2.09 eV for LaRu₂ and La–O nearest across (its joined cell's furthest atom, of Ru, moved 0.36 Å; less sure, for charge in r²SCAN's own bands)"], "bonding": "shortest distance across 2.10 Å (Ru–O, the film's atom first); contacts within 1.17 times their covalent radii and 0.7 Å of both atoms' shortest: Ru–O 8.0 per nm² at 2.10–2.25 Å, La–O 10.0 per nm² at 2.44–2.73 Å, Ru–Ti 2.0 per nm² at 2.46 Å, La–Ti 2.0 per nm² at 3.14 Å", "structure": {"cell_A": [[0.0, 5.458, 0.0], [-9.175, 0.0, 0.0], [0.0, 0.0, 48.0]], "symbols": "O O Ti Ti O O O O Ti Ti O O O O Ti Ti O O O O Ti Ti O O O O Ti Ti O O O O Ti Ti O O O O Ti Ti O O O O Ti Ti O O O O Ti Ti O O O O Ti Ti O O O O Ti Ti O O O O Ti Ti O O O O Ti Ti O O O O Ti Ti O O O O Ti Ti O O O O Ti Ti O O La Ru Ru Ru La Ru La Ru Ru Ru La Ru La Ru Ru Ru La Ru La Ru Ru Ru La Ru La Ru Ru Ru La Ru La Ru Ru Ru La Ru", "substrate_atoms": 96, "positions_from_the_learned_potential_A": [[-3.26, 4.52, 7.41], [-3.63, 1.8, 7.41], [-4.36, 0.34, 8.22], [-2.52, 3.07, 8.22], [-1.39, 1.43, 8.86], [-0.9, 4.16, 8.86], [-3.22, 2.94, 9.89], [-3.66, 0.21, 9.89], [-4.69, 4.09, 10.57], [-2.19, 1.36, 10.57], [-1.38, 5.3, 11.36], [-0.91, 2.57, 11.36], [-3.18, 1.35, 12.33], [-3.7, 4.08, 12.33], [-4.59, 2.55, 13.1], [-2.29, 5.28, 13.1], [-1.4, 3.73, 13.85], [-0.9, 1.0, 13.85], [-3.19, 5.24, 14.83], [-3.69, 2.51, 14.83], [-4.59, 0.95, 15.58], [-2.29, 3.68, 15.58], [-1.4, 2.12, 16.34], [-0.9, 4.85, 16.34], [-3.19, 3.63, 17.31], [-3.69, 0.91, 17.31], [-4.59, 4.81, 18.07], [-2.29, 2.08, 18.07], [-1.4, 0.52, 18.82], [-0.9, 3.25, 18.82], [-3.19, 2.03, 19.8], [-3.69, 4.76, 19.8], [-4.59, 3.2, 20.55], [-2.29, 0.48, 20.55], [-1.34, 4.39, 21.38], [-0.9, 1.64, 21.35], [-3.17, 0.42, 22.32], [-3.62, 3.17, 22.3], [-4.55, 1.69, 23.03], [-2.3, 4.39, 23.04], [-1.25, 2.77, 23.87], [-0.85, 0.08, 23.92], [-3.17, 4.22, 24.79], [-3.61, 1.48, 24.74], [-4.66, 5.3, 25.28], [-2.19, 2.56, 25.4], [-1.52, 1.19, 26.48], [-1.08, 3.92, 26.42], [-7.84, 4.52, 7.41], [-8.21, 1.8, 7.41], [-8.95, 0.34, 8.22], [-7.11, 3.07, 8.22], [-5.98, 1.43, 8.86], [-5.49, 4.16, 8.86], [-7.81, 2.94, 9.89], [-8.25, 0.21, 9.89], [-0.11, 4.09, 10.57], [-6.77, 1.36, 10.57], [-5.97, 5.3, 11.36], [-5.5, 2.57, 11.36], [-7.77, 1.35, 12.33], [-8.28, 4.08, 12.33], [0.0, 2.55, 13.1], [-6.88, 5.28, 13.1], [-5.98, 3.73, 13.85], [-5.49, 1.0, 13.85], [-7.78, 5.24, 14.83], [-8.28, 2.51, 14.83], [0.0, 0.95, 15.58], [-6.88, 3.68, 15.58], [-5.98, 2.12, 16.34], [-5.49, 4.85, 16.34], [-7.78, 3.63, 17.31], [-8.28, 0.91, 17.31], [0.0, 4.81, 18.07], [-6.88, 2.08, 18.07], [-5.98, 0.52, 18.82], [-5.49, 3.25, 18.82], [-7.78, 2.03, 19.8], [-8.28, 4.76, 19.8], [0.0, 3.2, 20.55], [-6.88, 0.48, 20.55], [-6.0, 4.36, 21.39], [-5.48, 1.65, 21.36], [-7.8, 0.41, 22.38], [-8.26, 3.1, 22.36], [-0.02, 1.55, 22.92], [-6.92, 4.26, 23.06], [-5.87, 2.84, 23.88], [-5.58, 0.11, 23.78], [-7.76, 4.18, 24.99], [-8.16, 1.46, 25.58], [-0.0, 5.27, 25.55], [-6.64, 2.54, 25.66], [-5.46, 1.2, 26.49], [-5.28, 3.99, 26.48], [-6.98, 5.21, 40.59], [-5.0, 3.82, 39.08], [-5.03, 1.26, 39.08], [-7.42, 2.52, 39.01], [-7.29, 5.26, 37.3], [-4.27, 5.27, 36.85], [-5.8, 2.52, 36.21], [-3.59, 1.13, 34.57], [-3.63, 3.96, 34.57], [-5.98, 5.25, 34.48], [-6.03, 2.55, 32.87], [-7.62, 5.29, 32.39], [-4.52, 5.29, 31.76], [-6.77, 1.19, 30.01], [-6.82, 3.99, 29.94], [-4.39, 2.6, 30.24], [-4.56, 5.41, 28.38], [-6.01, 2.71, 28.08], [-2.39, 2.48, 40.59], [-0.41, 1.09, 39.08], [-0.45, 3.99, 39.08], [-2.84, 5.25, 39.01], [-2.71, 2.53, 37.3], [-8.86, 2.54, 36.85], [-1.21, 5.25, 36.21], [-8.18, 3.86, 34.57], [-8.22, 1.23, 34.57], [-1.39, 2.52, 34.48], [-1.37, 5.26, 32.76], [-3.0, 2.56, 32.43], [-9.06, 2.54, 31.6], [-2.16, 3.78, 29.96], [-2.15, 1.3, 30.0], [-8.89, 5.26, 29.91], [-9.07, 2.44, 27.93], [-1.37, 5.26, 28.11]], "relaxed_positions_A": [[-3.26, 4.52, 7.41], [-3.63, 1.8, 7.41], [-4.36, 0.34, 8.22], [-2.52, 3.07, 8.22], [-1.39, 1.43, 8.86], [-0.9, 4.16, 8.86], [-3.22, 2.94, 9.89], [-3.66, 0.21, 9.89], [-4.69, 4.09, 10.57], [-2.19, 1.36, 10.57], [-1.38, 5.3, 11.36], [-0.91, 2.57, 11.36], [-3.18, 1.35, 12.33], [-3.7, 4.08, 12.33], [-4.59, 2.55, 13.1], [-2.29, 5.28, 13.1], [-1.4, 3.73, 13.85], [-0.9, 1.0, 13.85], [-3.19, 5.24, 14.83], [-3.69, 2.51, 14.83], [-4.59, 0.95, 15.58], [-2.29, 3.68, 15.58], [-1.4, 2.12, 16.34], [-0.9, 4.85, 16.34], [-3.19, 3.63, 17.31], [-3.69, 0.91, 17.31], [-4.59, 4.81, 18.07], [-2.29, 2.08, 18.07], [-1.4, 0.52, 18.82], [-0.9, 3.25, 18.82], [-3.19, 2.03, 19.8], [-3.69, 4.76, 19.8], [-4.59, 3.2, 20.55], [-2.29, 0.48, 20.55], [-1.34, 4.39, 21.37], [-0.91, 1.64, 21.33], [-3.16, 0.42, 22.31], [-3.62, 3.17, 22.3], [-4.55, 1.68, 23.02], [-2.3, 4.38, 23.05], [-1.26, 2.77, 23.87], [-0.84, 0.09, 23.92], [-3.13, 4.25, 24.82], [-3.58, 1.52, 24.73], [-4.61, 5.37, 25.32], [-2.17, 2.59, 25.43], [-1.5, 1.2, 26.48], [-1.01, 3.94, 26.44], [-7.84, 4.52, 7.41], [-8.21, 1.8, 7.41], [-8.95, 0.34, 8.22], [-7.11, 3.07, 8.22], [-5.98, 1.43, 8.86], [-5.49, 4.16, 8.86], [-7.81, 2.94, 9.89], [-8.25, 0.21, 9.89], [-0.11, 4.09, 10.57], [-6.77, 1.36, 10.57], [-5.97, 5.3, 11.36], [-5.5, 2.57, 11.36], [-7.77, 1.35, 12.33], [-8.28, 4.08, 12.33], [0.0, 2.55, 13.1], [-6.88, 5.28, 13.1], [-5.98, 3.73, 13.85], [-5.49, 1.0, 13.85], [-7.78, 5.24, 14.83], [-8.28, 2.51, 14.83], [0.0, 0.95, 15.58], [-6.88, 3.68, 15.58], [-5.98, 2.12, 16.34], [-5.49, 4.85, 16.34], [-7.78, 3.63, 17.31], [-8.28, 0.91, 17.31], [0.0, 4.81, 18.07], [-6.88, 2.08, 18.07], [-5.98, 0.52, 18.82], [-5.49, 3.25, 18.82], [-7.78, 2.03, 19.8], [-8.28, 4.76, 19.8], [0.0, 3.2, 20.55], [-6.88, 0.48, 20.55], [-6.0, 4.36, 21.37], [-5.48, 1.64, 21.34], [-7.79, 0.41, 22.37], [-8.25, 3.11, 22.35], [-0.02, 1.56, 22.91], [-6.91, 4.27, 23.05], [-5.9, 2.79, 23.86], [-5.54, 0.07, 23.79], [-7.77, 4.21, 24.96], [-8.16, 1.47, 25.62], [-0.01, 5.3, 25.55], [-6.66, 2.62, 25.65], [-5.45, 1.29, 26.47], [-5.3, 4.04, 26.43], [-7.09, 5.07, 40.65], [-5.11, 3.68, 39.15], [-5.14, 1.12, 39.14], [-7.53, 2.38, 39.08], [-7.4, 5.12, 37.37], [-4.38, 5.13, 36.91], [-5.91, 2.38, 36.27], [-3.7, 0.99, 34.63], [-3.74, 3.82, 34.64], [-6.09, 5.11, 34.55], [-6.16, 2.43, 32.97], [-7.83, 5.17, 32.43], [-4.67, 5.22, 31.77], [-6.94, 1.21, 30.13], [-6.93, 3.75, 30.0], [-4.46, 2.63, 30.23], [-4.72, 5.5, 28.45], [-5.97, 2.81, 28.0], [-2.5, 2.34, 40.65], [-0.52, 0.95, 39.15], [-0.55, 3.85, 39.14], [-2.95, 5.11, 39.08], [-2.82, 2.39, 37.37], [-8.97, 2.4, 36.91], [-1.32, 5.11, 36.27], [-8.29, 3.72, 34.63], [-8.33, 1.09, 34.64], [-1.5, 2.38, 34.55], [-1.56, 5.15, 32.86], [-3.24, 2.48, 32.47], [-9.27, 2.43, 31.74], [-2.25, 3.72, 30.01], [-2.24, 1.23, 30.05], [-8.9, 5.19, 30.0], [-9.09, 2.41, 28.01], [-1.43, 5.24, 28.23]], "largest_force_eV_per_A": 0.057}, "notes_on_the_results": {"warnings": ["The Fermi level has reached r²SCAN's own conduction band, whose carriers hold it back, so the barriers are less sure. The edges are read just behind the relaxed atoms."]}, "run_times": ["structure search with the learned potential PET-MAD and D3 (132 atoms): 412 s on 16 vCPUs (AMD EPYC).", "r²SCAN+rVV10 potentials and edges of a bulk crystal in our DFT code (6 atoms): 4 s on 16 vCPUs (AMD EPYC).", "HSE06 band edges of a bulk crystal in our DFT code (6 atoms): 6 s on 16 vCPUs (AMD EPYC).", "r²SCAN+rVV10 relaxation of a slab in our DFT code, 3 runs (96 to 132 atoms): 86 to 1,205 s each on 16 vCPUs (AMD EPYC, Intel Xeon).", "r²SCAN+rVV10 single point of a slab in our DFT code, 3 runs (96 to 132 atoms): 80 to 408 s each on 16 vCPUs (AMD EPYC).", "r²SCAN+rVV10 relaxation of a slab in our DFT code, 2 runs (36 atoms): 141 to 553 s each on 16 vCPUs (AMD EPYC).", "r²SCAN+rVV10 single point of a slab in our DFT code, 2 runs (36 atoms): 101 to 134 s each on 16 vCPUs (AMD EPYC)."]}